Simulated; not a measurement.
{"material": "P-6m2 ZrTe(10-11) on Pnma LaYO₃(110)", "family": "metals on semiconductors and insulators", "design": {"substrate": "LaYO3", "film": "ZrTe", "fit": 1}, "method": "One abrupt interface between two stoichiometric slabs in vacuum, at 0 K, with the film strained to the substrate. Indices are on the axes of each space group's standard setting. Each crystal was relaxed beforehand in r²SCAN+rVV10 in VASP. The learned potential PET-MAD ranked its faces and endings, and with D3 chose the arrangement, and but for magnetic metals and some other magnets set the film's thinning and inner displacements and each slab's far face, which DFT holds as they are. r²SCAN+rVV10 in our DFT code (PAW, 480 eV, dipole correction) relaxed up to 6 Å on each side of the interface, and the same atoms of each slab alone, for up to three pairs of endings. The values are those of the pair with the highest work of separation less the cost of its two cuts, which is the potential's less what the bare slabs gain in DFT. Band edges are those of the unstrained bulk crystals in HSE06, plus any spin–orbit shift from r²SCAN in VASP, lined up by the atoms' potentials in each slab's middle, and followed to the interface along any field there.", "check_against_measurements": {"summary": "The barriers were compared with published measurements on 249 pairs, whatever face was measured and with a pair's two barriers related by its measured gap, and were 0.45 eV off for electrons and 0.53 for holes (root mean square), with the largest misses on wide gaps. Their differences between two substrates under one metal beat predicting none, though for electrons only narrowly without the gaps of over 5 eV, but those between two metals on one substrate didn't: they were 0.44 eV off against 0.38, though 70% of those measured at 0.2 eV or more had the right sign. The works were compared with those of 62 pairs, mostly from liquid drops on ceramics or glass and then raised by 28% (the median by which the solid metals' calculated surface energies exceed their liquids' measured surface tensions), and were 0.76 J/m² too high on average, most of all on nitrides, SiC and diamond, and their differences were worse than predicting none (1.04 against 0.54 J/m²). The dipole is unchecked. Where two metals' barriers were calculated to differ by 0.65 eV or more, the measured difference was typically a third of that, so a ranking of metals is the calculation's, and may not hold in real contacts. The 25 electron barriers that were calculated at 0.6 eV or less, with 1.5 eV or more for holes, were 0.5 eV too low on average. About a fifth of the library was added after this comparison: most of its magnets, ordered alloys and semimetals, every crystal of over 24 atoms, and those with Pr, Nd or a noble gas. Eleven electron barriers with those metals, seven of them Cr's, were then 0.77 eV off, or 0.43 without Cr on BN, which was 2.2 eV too low. Three more were stopped unfinished.", "properties": {"electron barrier": {"bar": "missed, with an error in a change of substrate of 0.63 eV, against a bar of 0.40 and 1.31 for predicting no change", "least_change_taken_as_resolved": "0.65 eV"}, "hole barrier": {"bar": "missed, with an error in a change of substrate of 0.80 eV, against a bar of 0.40 and 1.71 for predicting no change", "least_change_taken_as_resolved": "0.8 eV"}}, "failed": {"a barrier's change between two metals on one substrate": "an error of 0.44 eV, against a bar of 0.40 and 0.38 for predicting no change", "work of separation": "an error in a change of 1.04 J/m², against a bar of 0.45 and 0.54 for predicting no change"}}, "known_limit": "Against measurements of liquid metals on crystals with a gap, this method's works of separation did worse than predicting no change. They are those of ideal, clean faces, and can be many times the measured ones, above all on diamond, SiC and nitrides.", "warnings": ["Nothing tests how far the two crystals would react in time, or whether this interface could be grown. Other faces, endings or oxygen contents can give very different values."], "caution": "Some of these results are doubtful; see the notes after them.", "substrate": {"formula": "LaYO3", "space_group": "Pnma", "lattice_lengths_A": [6.075, 8.487, 5.868], "face": "(110)", "cells_in_the_ending": 1, "outer_planes_before_relaxing": "La, O₂ at 0.4 Å, O at 0.9 Å, Y₂ at 1.5 Å (the cut goes through a plane of LaO₃, and leaves it partly filled, with O₂)", "on_the_relaxed_bare_face": "each element's outermost atom lies at a depth of 0.0 Å for La, 0.2 Å for O and 1.3 Å for Y", "hse06_gap_eV": 6.36, "r2scan_rvv10_gap_without_spin_orbit_coupling_eV": 4.99, "spin_orbit_coupling_included": true, "bare_ionisation_energy_eV": 5.28, "bare_electron_affinity_eV": -1.08}, "film": {"formula": "ZrTe", "space_group": "P-6m2", "lattice_lengths_A": [3.785, 3.785, 3.873], "face": "(10-11)", "cells_in_the_ending": 1, "outer_planes_before_relaxing": "Zr, Te at 0.4 Å, Zr at 2.5 Å, Te at 2.9 Å", "on_the_relaxed_bare_face": "each element's outermost atom lies at a depth of 0.0 Å for Te and 0.2 Å for Zr", "note": "The lattice lengths are the unstrained crystal's, and the bare levels the strained film's.", "bare_work_function_eV": 3.2}, "fit": "6 cells of ZrTe(10-11) on 2 of LaYO₃(110), with [10-1-2] along [1-10], in 122.5 Å² and 220 atoms; the film is strained by +3.3% and +2.8% in the plane and −1.3% along its normal", "values": {"electron_barrier_eV": 2.09, "hole_barrier_eV": 4.26, "work_of_separation_J_per_m2": 1.8, "shortest_distance_across_A": 1.99, "interface_dipole_eV": 2.18}, "standard_errors": {}, "definitions": {"electron_barrier_eV": "The substrate's conduction edge less the Fermi level.", "hole_barrier_eV": "The Fermi level less the substrate's valence edge.", "work_of_separation_J_per_m2": "The energy to part the interface into two relaxed slabs, with the film still strained.", "shortest_distance_across_A": "The shortest distance between an atom of the substrate and one of the film.", "interface_dipole_eV": "How far joining raises the film's levels against the substrate's, from where a common vacuum level puts them."}, "search": ["the learned potential PET-MAD, with D3's dispersion, relaxed 32 placings, and has a work of separation of 1.88 J/m² for this one", "LaYO₃ ends, before relaxing and in one cell of its face, in La, O₂ at 0.4 Å, O at 0.9 Å, Y₂ at 1.5 Å (the cut goes through a plane of LaO₃, and leaves it partly filled, with O₂)", "ZrTe ends, before relaxing and in one cell of its face, in Zr, Te at 0.4 Å, Zr at 2.5 Å, Te at 2.9 Å"], "other_endings": [], "bonding": "shortest distance across 1.99 Å (Zr–O, the film's atom first); contacts within 1.17 times their covalent radii and 0.7 Å of both atoms' shortest: Zr–O 5.7 per nm² at 1.99–2.32 Å, Te–La 2.4 per nm² at 3.03–3.25 Å, Te–Y 3.3 per nm² at 3.23–3.51 Å, Zr–Y 0.8 per nm² at 3.38 Å", "structure": {"cell_A": [[0.0, 10.437, 0.0], [-11.735, 0.0, 0.0], [0.0, 0.0, 46.08]], "symbols": "La O O O Y Y O O La O O La O O Y Y O O La O O La O O Y Y O O La O O La O O Y Y O O La O O La O O Y Y O O La O O La O O Y Y O O La O O La O O Y Y O O La O O La O O Y Y O O O La La O O O Y Y O O La O O La O O Y Y O O La O O La O O Y Y O O La O O La O O Y Y O O La O O La O O Y Y O O La O O La O O Y Y O O La O O La O O Y Y O O La O O La O O Y Y O O O La Te Zr Te Zr Te Zr Te Zr Te Zr Te Zr Te Zr Te Zr Te Zr Te Zr Te Zr Te Zr Te Zr Te Zr Te Zr Te Zr Te Zr Te Zr Te Zr Te Zr Te Zr Te Zr Te Zr Te Zr Te Zr Te Zr Te Zr Te Zr Te Zr Te Zr", "substrate_atoms": 160, "positions_from_the_learned_potential_A": [[-5.87, 0.41, 7.13], [-4.89, 8.81, 7.45], [-2.14, 0.08, 7.53], [-0.75, 2.58, 7.81], [-2.75, 2.03, 8.5], [-5.81, 7.21, 8.54], [-4.65, 0.8, 9.05], [-3.67, 3.8, 9.39], [-3.14, 9.2, 9.28], [-0.92, 5.61, 9.7], [-4.12, 7.03, 9.77], [-11.73, 3.44, 9.86], [-0.82, 8.65, 9.87], [-1.83, 1.31, 10.29], [-5.87, 0.15, 10.92], [-2.88, 5.4, 10.76], [-4.07, 9.46, 11.48], [-5.13, 2.08, 11.83], [-5.77, 7.22, 11.88], [-1.82, 3.84, 12.05], [-4.67, 5.17, 12.19], [-2.85, 1.76, 12.37], [-2.17, 6.89, 12.39], [-1.13, 10.0, 12.71], [-2.93, 8.84, 13.33], [-5.87, 3.62, 13.33], [-4.74, 7.68, 13.94], [-3.7, 0.34, 14.27], [-3.03, 5.52, 14.32], [-1.13, 2.06, 14.5], [-4.06, 3.41, 14.63], [-0.09, 10.39, 14.81], [-0.76, 5.13, 14.86], [-1.81, 8.23, 15.18], [-5.87, 7.07, 15.8], [-2.93, 1.85, 15.8], [-4.06, 5.91, 16.41], [-5.1, 9.01, 16.74], [-5.77, 3.75, 16.79], [-1.81, 0.29, 16.97], [-4.74, 1.64, 17.1], [-2.84, 8.62, 17.28], [-2.17, 3.37, 17.33], [-1.13, 6.47, 17.65], [-2.93, 5.3, 18.27], [-5.87, 0.08, 18.27], [-4.74, 4.14, 18.88], [-3.7, 7.24, 19.21], [-3.03, 1.99, 19.26], [-1.13, 8.96, 19.44], [-4.06, 10.31, 19.57], [-0.09, 6.85, 19.75], [-0.76, 1.6, 19.8], [-1.81, 4.7, 20.12], [-5.87, 3.54, 20.74], [-2.93, 8.75, 20.74], [-4.18, 2.25, 21.38], [-5.12, 5.46, 21.77], [-5.74, 0.19, 21.74], [-1.74, 7.23, 21.91], [-4.69, 8.58, 22.14], [-2.81, 5.17, 22.24], [-2.15, 10.28, 22.24], [-1.13, 2.92, 22.53], [-2.91, 1.77, 23.08], [-5.84, 6.98, 23.32], [-4.58, 0.62, 24.05], [-3.55, 3.62, 24.27], [-3.01, 8.93, 24.14], [-1.26, 5.41, 24.28], [-3.88, 6.74, 24.4], [-0.13, 3.37, 24.55], [-0.78, 8.68, 24.57], [-1.7, 1.3, 24.93], [-5.86, 10.15, 25.67], [-2.94, 5.29, 25.74], [-3.67, 9.75, 26.42], [-4.56, 3.92, 26.68], [-1.5, 3.79, 26.69], [-3.12, 1.99, 26.58], [-11.73, 0.41, 7.13], [-10.76, 8.81, 7.45], [-8.01, 0.08, 7.53], [-6.62, 2.58, 7.81], [-8.62, 2.03, 8.5], [-11.68, 7.21, 8.54], [-10.52, 0.8, 9.05], [-9.54, 3.8, 9.39], [-9.0, 9.2, 9.28], [-6.78, 5.61, 9.7], [-9.98, 7.03, 9.77], [-5.86, 3.44, 9.86], [-6.68, 8.65, 9.87], [-7.7, 1.31, 10.29], [-0.01, 0.15, 10.92], [-8.75, 5.4, 10.76], [-9.94, 9.46, 11.48], [-11.0, 2.08, 11.83], [-11.63, 7.22, 11.88], [-7.69, 3.84, 12.05], [-10.53, 5.17, 12.19], [-8.72, 1.76, 12.37], [-8.04, 6.89, 12.39], [-6.99, 10.0, 12.71], [-8.8, 8.84, 13.33], [0.0, 3.62, 13.33], [-10.61, 7.68, 13.94], [-9.56, 0.34, 14.27], [-8.89, 5.52, 14.32], [-6.99, 2.06, 14.5], [-9.93, 3.41, 14.63], [-5.96, 10.39, 14.81], [-6.63, 5.13, 14.86], [-7.68, 8.23, 15.18], [0.0, 7.07, 15.8], [-8.8, 1.85, 15.8], [-9.93, 5.91, 16.41], [-10.97, 9.01, 16.74], [-11.64, 3.75, 16.79], [-7.68, 0.29, 16.97], [-10.61, 1.64, 17.1], [-8.71, 8.62, 17.28], [-8.04, 3.37, 17.33], [-6.99, 6.47, 17.65], [-8.8, 5.3, 18.27], [0.0, 0.08, 18.27], [-10.61, 4.14, 18.88], [-9.56, 7.24, 19.21], [-8.89, 1.99, 19.26], [-6.99, 8.96, 19.44], [-9.93, 10.31, 19.57], [-5.96, 6.85, 19.75], [-6.63, 1.6, 19.8], [-7.68, 4.7, 20.12], [0.0, 3.54, 20.74], [-8.8, 8.75, 20.74], [-10.0, 2.29, 21.41], [-10.97, 5.42, 21.8], [-11.62, 0.21, 21.72], [-7.62, 7.21, 21.92], [-10.54, 8.58, 22.15], [-8.65, 5.16, 22.24], [-8.04, 10.27, 22.26], [-7.05, 3.07, 22.56], [-8.71, 1.76, 23.06], [-11.73, 6.98, 23.33], [-10.43, 0.63, 24.04], [-9.37, 3.53, 24.53], [-8.97, 8.88, 24.16], [-7.05, 5.38, 24.38], [-9.75, 6.66, 24.4], [-5.95, 3.37, 24.63], [-6.72, 8.59, 24.59], [-7.24, 1.25, 24.84], [-0.12, 10.42, 25.64], [-8.74, 5.3, 25.74], [-9.99, 9.5, 26.44], [-11.19, 2.02, 26.52], [-7.38, 3.66, 27.01], [-8.9, 1.77, 26.33], [-5.23, 2.68, 38.95], [-3.27, 0.64, 38.17], [-5.22, 10.0, 36.33], [-5.22, 2.52, 36.0], [-3.27, 1.77, 33.87], [-5.22, 9.97, 33.44], [-3.28, 9.17, 31.37], [-3.26, 1.67, 30.95], [-5.34, 1.21, 28.83], [-3.81, 9.23, 28.37], [-9.14, 2.68, 38.95], [-7.18, 0.64, 38.17], [-9.13, 10.0, 36.33], [-9.13, 2.52, 36.0], [-7.18, 1.77, 33.87], [-9.13, 9.97, 33.44], [-7.17, 9.21, 31.53], [-7.06, 1.8, 31.05], [-9.11, 1.11, 29.26], [-7.09, 9.36, 28.79], [-7.18, 7.89, 38.95], [-5.22, 5.86, 38.17], [-7.18, 4.78, 36.33], [-7.18, 7.74, 36.0], [-5.22, 6.99, 33.87], [-7.18, 4.76, 33.44], [-5.19, 4.04, 31.34], [-5.28, 7.0, 30.89], [-7.26, 6.54, 28.62], [-5.68, 4.12, 28.35], [-1.31, 2.68, 38.95], [-11.09, 0.64, 38.17], [-1.31, 10.0, 36.33], [-1.31, 2.52, 36.0], [-11.09, 1.77, 33.87], [-1.31, 9.97, 33.44], [-11.08, 9.13, 31.36], [-11.23, 1.69, 31.03], [-1.27, 0.61, 28.83], [-10.14, 9.0, 28.36], [-11.09, 7.89, 38.95], [-9.14, 5.86, 38.17], [-11.09, 4.78, 36.33], [-11.09, 7.74, 36.0], [-9.13, 6.99, 33.87], [-11.09, 4.76, 33.44], [-9.14, 3.96, 31.52], [-9.08, 6.92, 30.95], [-11.02, 6.21, 28.76], [-8.82, 4.06, 28.77], [-3.27, 7.89, 38.95], [-1.31, 5.86, 38.17], [-3.27, 4.78, 36.33], [-3.27, 7.74, 36.0], [-1.31, 6.99, 33.87], [-3.27, 4.76, 33.44], [-1.33, 3.98, 31.26], [-1.32, 6.9, 30.96], [-3.31, 6.4, 28.74], [-0.01, 3.22, 28.01]], "relaxed_positions_A": [[-5.87, 0.41, 7.13], [-4.89, 8.81, 7.45], [-2.14, 0.08, 7.53], [-0.75, 2.58, 7.81], [-2.75, 2.03, 8.5], [-5.81, 7.21, 8.54], [-4.65, 0.8, 9.05], [-3.67, 3.8, 9.39], [-3.14, 9.2, 9.28], [-0.92, 5.61, 9.7], [-4.12, 7.03, 9.77], [-11.73, 3.44, 9.86], [-0.82, 8.65, 9.87], [-1.83, 1.31, 10.29], [-5.87, 0.15, 10.92], [-2.88, 5.4, 10.76], [-4.07, 9.46, 11.48], [-5.13, 2.08, 11.83], [-5.77, 7.22, 11.88], [-1.82, 3.84, 12.05], [-4.67, 5.17, 12.19], [-2.85, 1.76, 12.37], [-2.17, 6.89, 12.39], [-1.13, 10.0, 12.71], [-2.93, 8.84, 13.33], [-5.87, 3.62, 13.33], [-4.74, 7.68, 13.94], [-3.7, 0.34, 14.27], [-3.03, 5.52, 14.32], [-1.13, 2.06, 14.5], [-4.06, 3.41, 14.63], [-0.09, 10.39, 14.81], [-0.76, 5.13, 14.86], [-1.81, 8.23, 15.18], [-5.87, 7.07, 15.8], [-2.93, 1.85, 15.8], [-4.06, 5.91, 16.41], [-5.1, 9.01, 16.74], [-5.77, 3.75, 16.79], [-1.81, 0.29, 16.97], [-4.74, 1.64, 17.1], [-2.84, 8.62, 17.28], [-2.17, 3.37, 17.33], [-1.13, 6.47, 17.65], [-2.93, 5.3, 18.27], [-5.87, 0.08, 18.27], [-4.74, 4.14, 18.88], [-3.7, 7.24, 19.21], [-3.03, 1.99, 19.26], [-1.13, 8.96, 19.44], [-4.06, 10.31, 19.57], [-0.09, 6.85, 19.75], [-0.76, 1.6, 19.8], [-1.81, 4.7, 20.12], [-5.87, 3.54, 20.74], [-2.93, 8.75, 20.74], [-4.14, 2.3, 21.35], [-5.09, 5.47, 21.72], [-5.77, 0.19, 21.81], [-1.7, 7.23, 21.87], [-4.7, 8.58, 22.09], [-2.81, 5.19, 22.26], [-2.18, 10.29, 22.22], [-1.08, 2.85, 22.52], [-2.92, 1.79, 23.09], [-5.82, 6.96, 23.31], [-4.62, 0.66, 24.02], [-3.55, 3.65, 24.23], [-3.03, 8.96, 24.16], [-1.24, 5.4, 24.25], [-3.84, 6.74, 24.33], [-0.11, 3.36, 24.57], [-0.82, 8.67, 24.56], [-1.73, 1.26, 24.92], [-5.88, 10.13, 25.71], [-2.94, 5.28, 25.72], [-3.7, 9.78, 26.42], [-4.58, 3.94, 26.63], [-1.49, 3.8, 26.66], [-3.1, 2.0, 26.6], [-11.73, 0.41, 7.13], [-10.76, 8.81, 7.45], [-8.01, 0.08, 7.53], [-6.62, 2.58, 7.81], [-8.62, 2.03, 8.5], [-11.68, 7.21, 8.54], [-10.52, 0.8, 9.05], [-9.54, 3.8, 9.39], [-9.0, 9.2, 9.28], [-6.78, 5.61, 9.7], [-9.98, 7.03, 9.77], [-5.86, 3.44, 9.86], [-6.68, 8.65, 9.87], [-7.7, 1.31, 10.29], [-0.01, 0.15, 10.92], [-8.75, 5.4, 10.76], [-9.94, 9.46, 11.48], [-11.0, 2.08, 11.83], [-11.63, 7.22, 11.88], [-7.69, 3.84, 12.05], [-10.53, 5.17, 12.19], [-8.72, 1.76, 12.37], [-8.04, 6.89, 12.39], [-6.99, 10.0, 12.71], [-8.8, 8.84, 13.33], [0.0, 3.62, 13.33], [-10.61, 7.68, 13.94], [-9.56, 0.34, 14.27], [-8.89, 5.52, 14.32], [-6.99, 2.06, 14.5], [-9.93, 3.41, 14.63], [-5.96, 10.39, 14.81], [-6.63, 5.13, 14.86], [-7.68, 8.23, 15.18], [0.0, 7.07, 15.8], [-8.8, 1.85, 15.8], [-9.93, 5.91, 16.41], [-10.97, 9.01, 16.74], [-11.64, 3.75, 16.79], [-7.68, 0.29, 16.97], [-10.61, 1.64, 17.1], [-8.71, 8.62, 17.28], [-8.04, 3.37, 17.33], [-6.99, 6.47, 17.65], [-8.8, 5.3, 18.27], [0.0, 0.08, 18.27], [-10.61, 4.14, 18.88], [-9.56, 7.24, 19.21], [-8.89, 1.99, 19.26], [-6.99, 8.96, 19.44], [-9.93, 10.31, 19.57], [-5.96, 6.85, 19.75], [-6.63, 1.6, 19.8], [-7.68, 4.7, 20.12], [0.0, 3.54, 20.74], [-8.8, 8.75, 20.74], [-9.96, 2.35, 21.38], [-10.97, 5.43, 21.77], [-11.65, 0.22, 21.78], [-7.6, 7.21, 21.88], [-10.56, 8.58, 22.12], [-8.67, 5.16, 22.27], [-8.06, 10.29, 22.22], [-7.03, 3.03, 22.55], [-8.73, 1.78, 23.06], [-11.72, 6.99, 23.34], [-10.5, 0.66, 23.98], [-9.38, 3.57, 24.46], [-8.93, 8.89, 24.17], [-7.02, 5.37, 24.36], [-9.7, 6.66, 24.33], [-5.95, 3.32, 24.66], [-6.65, 8.64, 24.46], [-7.28, 1.21, 24.82], [-0.14, 10.39, 25.68], [-8.69, 5.32, 25.75], [-9.95, 9.55, 26.3], [-11.23, 1.97, 26.51], [-7.43, 3.65, 26.95], [-8.94, 1.78, 26.32], [-5.26, 2.59, 38.97], [-3.31, 0.56, 38.19], [-5.26, 9.91, 36.34], [-5.26, 2.44, 36.02], [-3.3, 1.69, 33.89], [-5.26, 9.89, 33.46], [-3.33, 9.13, 31.36], [-3.33, 1.66, 30.96], [-5.37, 1.25, 28.82], [-3.87, 9.18, 28.36], [-9.18, 2.59, 38.97], [-7.22, 0.56, 38.19], [-9.17, 9.91, 36.34], [-9.17, 2.44, 36.02], [-7.22, 1.69, 33.89], [-9.17, 9.89, 33.46], [-7.22, 9.13, 31.55], [-7.11, 1.75, 31.05], [-9.12, 0.98, 29.24], [-6.95, 9.3, 28.81], [-7.22, 7.81, 38.97], [-5.26, 5.77, 38.19], [-7.22, 4.69, 36.34], [-7.22, 7.66, 36.02], [-5.26, 6.91, 33.89], [-7.22, 4.67, 33.46], [-5.23, 4.01, 31.32], [-5.34, 6.95, 30.91], [-7.35, 6.51, 28.63], [-5.73, 4.11, 28.34], [-1.35, 2.59, 38.97], [-11.13, 0.56, 38.19], [-1.35, 9.91, 36.34], [-1.35, 2.44, 36.02], [-11.13, 1.69, 33.89], [-1.35, 9.89, 33.46], [-11.08, 9.07, 31.3], [-11.2, 1.65, 31.04], [-1.34, 0.7, 28.89], [-9.72, 8.78, 28.13], [-11.13, 7.81, 38.97], [-9.17, 5.77, 38.19], [-11.13, 4.69, 36.34], [-11.13, 7.66, 36.02], [-9.17, 6.91, 33.89], [-11.13, 4.67, 33.46], [-9.18, 3.89, 31.54], [-9.1, 6.82, 30.99], [-11.05, 6.14, 28.78], [-8.83, 3.96, 28.77], [-3.31, 7.81, 38.97], [-1.35, 5.77, 38.19], [-3.3, 4.69, 36.34], [-3.3, 7.66, 36.02], [-1.35, 6.91, 33.89], [-3.3, 4.67, 33.46], [-1.34, 3.93, 31.26], [-1.35, 6.85, 30.97], [-3.34, 6.36, 28.74], [0.02, 3.23, 28.01]], "largest_force_eV_per_A": 0.071}, "notes_on_the_results": {"warnings": ["The slab of LaYO₃ carries a field, by which its levels are put 0.18 eV lower at the interface than in its middle. The values are less sure for that.", "LaYO₃'s bare levels, and so the dipole, are those of its partly filled plane, and may be far from a real surface's. So may the line-up, where the crystals hardly bond.", "The joined cell has rearranged, moving an atom of O in LaYO₃ by 2.1 Å and an atom of Zr in ZrTe by 1.6 Å, and another search could end elsewhere."]}, "run_times": ["structure search with the learned potential PET-MAD and D3 (220 atoms): 596 s on 16 vCPUs (AMD EPYC).", "r²SCAN+rVV10 potentials and edges of a bulk crystal in our DFT code (20 atoms): 8 s on 16 vCPUs (AMD EPYC).", "HSE06 band edges of a bulk crystal in our DFT code (20 atoms): 29 s on 60 vCPUs (AMD EPYC).", "r²SCAN+rVV10 relaxation of a slab in our DFT code, 3 runs (60 to 220 atoms): 78 to 2,445 s each on 16 vCPUs (Intel Xeon).", "r²SCAN+rVV10 single point of a slab in our DFT code (220 atoms): 465 s on 60 vCPUs (AMD EPYC).", "r²SCAN+rVV10 single point of a slab in our DFT code, 2 runs (60 to 160 atoms): 42 to 328 s each on 16 vCPUs (AMD EPYC, Intel Xeon)."]}